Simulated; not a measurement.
{"formula": "ScNb6Sn6", "space_group": "P6/mmm", "property": "orbital make-up of the electronic states", "method": {"name": "r²SCAN, with Löwdin's projections of the states", "program": "our DFT code", "known_error": "In our tests on 61 crystals, our DFT code and VASP agreed within 0.05 eV on a centre and 1 point on a share nine times in ten, but another choice of orbitals often changes a share by 10 to 60% of itself, and typically moves a centre by 0.1 eV, or by 0.3 for an early metal's d and 0.7 for a metal's p."}, "notes": ["Our DFT code projects the states on free atoms' orbitals, made orthogonal by Löwdin's method, and our own script averages over energy, so counts and shares are approximate.", "A shell's centre is the mean energy of the middle 80% of its filled states, over all its element's atoms, and its marks are the means around their 10% and 90% points. Its count includes its share of the bonds, so a formally empty shell has one too.", "Energies are from the Fermi level, and states are counted down to −17 eV. A shell may have gaps between its marks, so its centre is a mean and needn't be a level. Weight in a distant band can pull a mark far out, and the centre too.", "Densities of states are of both spins, and are converged to about 5%, except beside narrow peaks and in dips. Those at the Fermi level are averaged over about 0.1 eV, so beside a steep edge they take in its tail.", "The rest of the states lies in shells that aren't named, such as most elements' outer s, or in no orbital, as between the atoms. Most metals' empty p shells aren't projected on, so their neighbours' counts and shares take in part of that weight.", "The d shell of Sc is wide enough to take in part of the neighbours' states, so its weight in the filled states and at the Fermi level can be too high.", "These states are calculated without spin–orbit coupling, which would split Sn 5p."], "values": {"filled_shells": {"Sc 3d": {"electrons_per_atom": 1.8, "centre_eV": -1.47, "lower_mark_eV": -5.1, "upper_mark_eV": -0.4}, "Nb 4d": {"electrons_per_atom": 4.3, "centre_eV": -2.14, "lower_mark_eV": -5.1, "upper_mark_eV": -0.6}, "Sn 5s": {"electrons_per_atom": 1.3, "centre_eV": -7.77, "lower_mark_eV": -9.4, "upper_mark_eV": -4.3}, "Sn 5p": {"electrons_per_atom": 2.7, "centre_eV": -2.83, "lower_mark_eV": -5.6, "upper_mark_eV": -1.0}}, "states_at_the_fermi_level_per_eV_per_atom": 0.2, "mean_states_per_eV_per_atom_in_ranges_from_the_fermi_level": {"−1.5 to 0 eV": 0.72, "−0.3 to 0 eV": 0.3, "0 to 0.3 eV": 0.29, "0 to 1.5 eV": 0.6}, "shares_at_the_fermi_level_percent": {"Nb 4d": 64, "Sn 5p": 19, "Sc 3d": 10, "Sn 5s": 3, "the rest": 3}, "states_at_the_fermi_level_per_eV_per_atom_of_its_element": {"Sc 3d": 0.25, "Nb 4d": 0.28, "Sn 5s": 0.013, "Sn 5p": 0.084}}, "structure": {"cell": {"a": 5.754, "c": 9.614}, "sites": [["Sc", "1a", 0, 0, 0], ["Nb", "6i", 0.5, 0, 0.2487], ["Sn", "2c", "1/3", "2/3", 0], ["Sn", "2d", "1/3", "2/3", 0.5], ["Sn", "2e", 0, 0, 0.3118]], "relaxed_in": "r²SCAN", "starting_structure": "a guess, made by putting other elements into another crystal's structure, and relaxing or resizing it with learned potentials"}, "ground_state": {"method": "r²SCAN", "program": "our DFT code", "energy_above_hull_meV_per_atom": 0, "magnetic_order": "none"}, "notes_on_the_results": {"notes": ["Within 1.5 eV of the Fermi level the density of states, per eV and atom and averaged over about 0.1 eV, is highest (1.05) at −1.20 eV. Within 1.5 eV of the Fermi level it is lowest (0.20) at the Fermi level."]}, "run_times": {"this_property": ["Our DFT code, r²SCAN single point with density of states (13 atoms, 196 k-points, 1,183-point k-mesh for the density of states): 18 s on 16 vCPUs (AMD EPYC)."]}}